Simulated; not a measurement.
{"series": "Adsorption of the hydrides of C, N, O and F on amorphous Si₃N₄ with 4.3 NH₂ and 4.3 NH per nm², beyond DFT", "what_changes": "the element", "about": "These values are gathered from the members' own records, and the series may have further members that aren't given here. A pair of members is compared in the methods that have both. The methods disagree on it if two put it in opposite orders, each by more than any stated margin, and it's otherwise too close to tell if one is within that margin. Signs are counted likewise. A percentage is null where the mean size is within the margin. Agreement between methods doesn't show that they're right.", "quantities": [{"quantity": "adsorption energy, in eV", "methods_and_checks": ["Plane-wave PAW DFT, with one adsorbate in a periodic slab's cell. A learned potential proposed the poses, r²SCAN+rVV10 relaxed the best, and the other functionals took its lowest structure, which they relaxed again on metals and left as it was elsewhere, so another form may be lower in them. Each value is for the lowest structure found in which the adsorbate stays whole, counted from the clean slab and the free adsorbate, and is negative for binding. A member that reacted in every start, or in effect in its lowest structure, is missing. Reactions weren't searched for and no barrier was calculated, so a member with no remark on a lower product may be only metastable too. Members can also differ in their cell, as each one's coverage shows, and unlike surfaces in their slab's thickness and in how fully they're ended. The methods beyond DFT are single points on r²SCAN+rVV10's structures. The RPA takes the whole slab and PBEsol's orbitals, and rSE adds renormalised single excitations. A CCSD(T)-corrected value is RPA+rSE's on the slab, or failing that r²SCAN+rVV10's, plus CCSD(T)'s difference from it on a capped cluster."], "members": [{"member": "NH3", "note": "0.9 per nm²; N bonded to the surface's Si at 2.05 Å, hydrogen-bonded; counted from a metastable form of the clean slab; in r²SCAN+rVV10 its class is unchecked against measurements; in CCSD(T) its class is unchecked against measurements", "CCSD(T)-corrected": -0.5, "RPA+rSE": -0.59, "RPA": -0.44, "r²SCAN+rVV10": -0.61, "rev-vdW-DF2": -0.54, "RPBE-D3": -0.53, "HSE06-D3": -0.57, "ωB97M-V": -0.54}, {"member": "H2O", "note": "0.9 per nm²; hydrogen-bonded; counted from a metastable form of the clean slab; in r²SCAN+rVV10 its class is unchecked against measurements; in CCSD(T) its class is unchecked against measurements", "CCSD(T)-corrected": -0.68, "RPA+rSE": -0.7, "RPA": -0.58, "r²SCAN+rVV10": -0.75, "rev-vdW-DF2": -0.71, "RPBE-D3": -0.7, "HSE06-D3": -0.76, "ωB97M-V": -0.7}, {"member": "HF", "note": "0.9 per nm²; hydrogen-bonded; counted from a metastable form of the clean slab; in r²SCAN+rVV10 its class is unchecked against measurements; in CCSD(T) its class is unchecked against measurements", "CCSD(T)-corrected": -0.83, "RPA+rSE": -0.92, "RPA": -0.78, "r²SCAN+rVV10": -1.0, "rev-vdW-DF2": -0.95, "RPBE-D3": -0.93, "HSE06-D3": -0.93, "ωB97M-V": -0.89}], "agreement": {"margin": 0.05, "all methods": {"on_each_member's_sign": {"agree": 3, "disagree": 0}, "on_each_pair's_order": {"agree": 3, "disagree": 0}}, "RPA+rSE against CCSD(T)-corrected": {"on_each_member's_sign": {"agree": 3, "disagree": 0}, "on_each_pair's_order": {"agree": 3, "disagree": 0}, "mean_difference": -0.0667, "mean_absolute_difference_as_percent_of_the_mean_size": 10.0, "mean_absolute_difference_in_changes_between_members_as_percent_of_their_mean_size": 21.2}, "RPA against CCSD(T)-corrected": {"on_each_member's_sign": {"agree": 3, "disagree": 0}, "on_each_pair's_order": {"agree": 3, "disagree": 0}, "mean_difference": 0.07, "mean_absolute_difference_as_percent_of_the_mean_size": 10.4, "mean_absolute_difference_in_changes_between_members_as_percent_of_their_mean_size": 15.2}, "r²SCAN+rVV10 against CCSD(T)-corrected": {"on_each_member's_sign": {"agree": 3, "disagree": 0}, "on_each_pair's_order": {"agree": 3, "disagree": 0}, "mean_difference": -0.117, "mean_absolute_difference_as_percent_of_the_mean_size": 17.4, "mean_absolute_difference_in_changes_between_members_as_percent_of_their_mean_size": 30.3}, "rev-vdW-DF2 against CCSD(T)-corrected": {"on_each_member's_sign": {"agree": 3, "disagree": 0}, "on_each_pair's_order": {"agree": 3, "disagree": 0}, "mean_difference": -0.0633, "mean_absolute_difference_as_percent_of_the_mean_size": 9.5, "mean_absolute_difference_in_changes_between_members_as_percent_of_their_mean_size": 27.3}, "RPBE-D3 against CCSD(T)-corrected": {"on_each_member's_sign": {"agree": 3, "disagree": 0}, "on_each_pair's_order": {"agree": 3, "disagree": 0}, "mean_difference": -0.05, "mean_absolute_difference_as_percent_of_the_mean_size": 7.5, "mean_absolute_difference_in_changes_between_members_as_percent_of_their_mean_size": 24.2}, "HSE06-D3 against CCSD(T)-corrected": {"on_each_member's_sign": {"agree": 3, "disagree": 0}, "on_each_pair's_order": {"agree": 3, "disagree": 0}, "mean_difference": -0.0833, "mean_absolute_difference_as_percent_of_the_mean_size": 12.4, "mean_absolute_difference_in_changes_between_members_as_percent_of_their_mean_size": 9.1}, "ωB97M-V against CCSD(T)-corrected": {"on_each_member's_sign": {"agree": 3, "disagree": 0}, "on_each_pair's_order": {"agree": 3, "disagree": 0}, "mean_difference": -0.04, "mean_absolute_difference_as_percent_of_the_mean_size": 6.0, "mean_absolute_difference_in_changes_between_members_as_percent_of_their_mean_size": 12.1}}}]}